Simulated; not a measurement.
{"property": "local vibrational modes of a defect", "host": "rutile SnO₂", "formula": "SnO2", "defect": "N on a site of O paired with Sb on a site of Sn", "symbol": "N_O–Sb_Sn", "charge": "0", "space_group_of_the_host": "P4_2/mnm", "series": ["Local modes of N on a site of O paired with another defect, in rutile SnO₂", "Local modes of N_O–Sb_Sn in rutile SnO₂, by charge", "Local modes of N_O–Sb_Sn(0) across hosts"], "method": "Every value is calculated by DFT, and not measured, in the plane-wave PAW program VASP 6.6.1, and is in the meta-GGA r²SCAN unless it's under another method's name. The cell has 72 sites, on the lattice of r²SCAN in our DFT code, with one mean-value k-point, a cutoff of 500 eV and the PAW files N_GW_new, O_GW_new, Sb_GW and Sn_d. Each run began with a rough one in PBEsol. The form and spin that it starts from were the lowest at this charge in HSE06, in a search of many sites, shapes and spins in our DFT code, on an earlier build, in which this charge is stable for some Fermi levels. That leaves out states whose carrier spreads into the host's bands. Such a search misses a lower form in about 4% of cases. r²SCAN relaxed that start, and moved the light atom (N#1) by ±0.02 Å along three axes. The other force constants began as the perfect supercell's in r²SCAN, with guessed springs for new bonds. Those that a local mode needs were then calculated, by further moves along it, until at least 95% of it lay along calculated moves. That analysis is by our own code. To compare methods, the screened hybrid HSE06 and the GGAs PBEsol and RPBE were each set to relax the defect in that cell, and to move it there along the highest of those modes, up to three (only the highest of a degenerate set), allowing for a small change in their shape. All keep that one lattice. Each method's own would change its values. There is no dispersion term, spin–orbit coupling, temperature or zero-point expansion of the lattice.", "lab_check": "For modes of heavier atoms, r²SCAN passed a check against 45 measured lines in semiconductors, with none in an oxide. It found no mode for one. Its harmonic values of the rest were 2.0% off on average and 9% at worst, and its changes between defects in one host were 8% off, with the right sign in 269 of the 270 that were over 3%. HSE06 was about 2% off, and PBEsol and RPBE 3 to 4% too low. Over both H and heavier atoms, 45 isotope shifts were 4.6% off. Most of the measured lines were read in abstracts, reviews and tables, and no mode in a gap of the host's bands was among them.", "known_error": "In 95 defects in oxides, nitrides and other crystals with wide gaps, a cell of about twice this size changed local modes by 0.5% on average and 2.6% at most, but for one that relaxed otherwise. A 2×2×2 k-mesh changed those of about 120 defects by 0.2% on average and 3% at most. Harder PAW files at 950 eV changed 115 defects' modes by 0.5% on average and 7% at most. Moving every atom changed three defects' by at most 0.2%. A mode near a band's edge can count as local in one cell and not in another, and one can be missed if it's weakly localised, above all in a gap, or if it lies mostly on a displaced neighbour. Under 1,000 cm⁻¹ HSE06's values, which come from its forces, are now and then rough. ", "definitions": "A local mode here lies outside the perfect crystal's phonon bands (over 1% above their top, or in a gap and 2.5% clear of them), and has at least 30% of its kinetic energy on the light atoms and their neighbours. The defect's other atoms may have modes of their own, which are given apart, and only where they were calculated and lie over 2% above the bands. The point group is that of the atoms within about 3 Å of the defect, to 0.05 Å. Modes that it makes degenerate are given as one, at their mean, since the cell's shape and its k-points can split them, and can lower the point group too. Wavenumbers are harmonic unless they're called anharmonic, and are for each element's commonest isotope. Whether a mode shows in infrared absorption or Raman scattering isn't calculated. A light atom's force constants and own wavenumbers are with every other atom held, along its three principal axes, and aren't lines of a spectrum. Its quartiles are those of the wavenumbers among which its kinetic energy along that axis is shared once all atoms move. Inside the host's bands these are rough, since they rest mostly on the perfect crystal's force constants, and are no sharp lines. A small v is a vacancy.", "notes": ["The perfect host's force constants were calculated with the PAW file Sn_d_GW in place of Sn_d."], "structure_in_r²SCAN": {"shape": "One Sb lies on a 6-fold site of Sn, with 1 N at 1.97 Å and 5 O at 2.03 Å. One N lies on a 3-fold site of O, with 1 Sb at 1.97 Å, 2 Sn at 2.03 to 2.04 Å and 1 O at 2.62 Å. Those two atoms are 1.97 Å apart.", "point_group": "Cs", "atoms_Å": {"N#1": "0.000 0.000 0.000", "Sb#2": "-0.868 0.895 1.521", "Sn#3": "1.447 -1.428 -0.031", "Sn#4": "-0.865 0.895 -1.619", "O#5": "-1.829 1.875 0.030"}, "largest_force_left_eV/Å": 0.007}, "electrons_in_r²SCAN": {"net_spin_μB": 0, "least_gap_within_one_spin_at_the_k_point_eV": 2.0, "energies_of_other_net_spins_above_it_unrelaxed_eV": {"2 μB": 2.27}}, "top_of_the_host's_phonon_bands_in_r²SCAN": "774 cm⁻¹, from the force constants of a perfect cell of 120 sites. Those lack the long-range field of the longest longitudinal optical waves, which may lie higher, or in a gap. Without that field a gap among the optical bands can also close, and a mode in it then isn't listed.", "local_modes": [{"r²SCAN_wavenumber_cm⁻¹": 873, "degeneracy": 1, "lies": "13% above the host's phonon bands", "shares_of_its_kinetic_energy": {"N#1": 0.85, "O#5": 0.07}, "moves_for_a_longest_of_1": {"N#1": "-0.69 0.69 0.20", "O#5": "0.19 -0.20 0.02"}, "changes_of_bonds_with_those_moves": {"N#1–Sb#2": -0.82, "N#1–Sn#3": 1.03, "N#1–Sn#4": -0.46}, "direction_of_N#1's_move": "79° from the c axis", "isotopes_in_r²SCAN": [{"change": "¹⁵N in place of ¹⁴N at N#1", "wavenumber_cm⁻¹": 848, "shift_cm⁻¹": -24.7}, {"change": "¹⁸O in place of ¹⁶O at O#5", "wavenumber_cm⁻¹": 870, "shift_cm⁻¹": -3.1}], "by_method_cm⁻¹": {"r²SCAN": 873, "HSE06": 873, "PBEsol": 848, "RPBE": 864}, "methods'_range_as_%_of_their_mean": 2.9}], "light_atoms_in_r²SCAN": [{"atom": "N#1", "neighbours_Å": {"Sb#2": 1.967, "Sn#3": 2.033, "Sn#4": 2.042}, "principal_axes": [{"axis": "-0.69 0.69 0.21", "force_constant_eV/Å²": 35.8, "own_wavenumber_cm⁻¹": 833, "quartiles_cm⁻¹": [870, 870, 870]}, {"axis": "-0.15 0.15 -0.98", "force_constant_eV/Å²": 24.9, "own_wavenumber_cm⁻¹": 696, "quartiles_cm⁻¹": [700, 750, 750]}, {"axis": "0.71 0.71 0.00", "force_constant_eV/Å²": 4.03, "own_wavenumber_cm⁻¹": 280, "quartiles_cm⁻¹": [220, 250, 310]}]}], "bonds_by_method_Å": {"N#1–Sb#2": {"r²SCAN": 1.967, "HSE06": 1.964, "PBEsol": 1.973, "RPBE": 1.972}}, "host_crystal": {"primitive_cell_Å": ["0.0000 0.0000 3.2007", "4.7596 0.0000 0.0000", "0.0000 4.7596 0.0000"], "supercell_matrices": {"72 sites": [[-3, 0, 0], [1, -2, 0], [0, 1, 2]]}}, "run_times": ["r²SCAN relaxation, force constants and local modes, in VASP, in the small cell (72 atoms): 1,353 s on 16 vCPUs (Intel Xeon).", "HSE06 relaxation and displacements, in VASP, in the small cell (72 atoms): 2,095 s on 32 vCPUs (AMD EPYC).", "PBEsol relaxation and displacements, in VASP, in the small cell (72 atoms): 286 s on 16 vCPUs (AMD EPYC).", "RPBE relaxation and displacements, in VASP, in the small cell (72 atoms): 496 s on 16 vCPUs (AMD EPYC).", "r²SCAN single point at another spin, in VASP, in the small cell (72 atoms): 178 s on 16 vCPUs (Intel Xeon)."]}